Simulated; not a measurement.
{"title": "Native point defects in ZrAl", "crystal": {"formula": "ZrAl", "structure": "CrB type", "space group": "Cmcm (63)", "r²SCAN conventional cell's edges in Å, and its angles": [3.369, 10.904, 4.275, 90.0, 90.0, 90.0]}, "method": "Plane-wave PAW DFT in our DFT code, in a periodic cell of 96 sites, at the perfect crystal's lattice at 0 K, with no spin–orbit coupling or zero-point energy. The learned potential PET-MAD proposed the starting structures, and gives none of the values. Structures and vibrations are r²SCAN's, without spin, with 0.25 eV of Gaussian smearing and k-points about 0.24 Å⁻¹ apart. Energies are single points on an interpolated mesh that is three times as fine, extrapolated from 0.15 eV of smearing to none, each with a search for lower electronic and magnetic states at 0.37 Å⁻¹. PBEsol and RPBE take those structures, scaled to their own volumes of the crystal. The smooth cutoff's middle is 360 eV in r²SCAN and 360 eV in the others. Each energy is corrected to zero pressure, by r²SCAN's stress and bulk modulus. The vibrations of 2 higher forms were run separately, in 11 minutes on an H100, and aren't among its listed runs.", "lab_check": "This method missed its lab check. The main method differed from the measured values of 12 energies of vacancies' formation and migration by 12% on average; 5 elements' activation energies of self-diffusion by 3% on average; 5 elements' diffusion coefficients at high temperatures by a factor of 6.9 on average (all too low); 7 tracers' activation energies in compounds by 27% on average (5 too high); and 4 tracers' diffusion coefficients in compounds by a factor of 110 on average (all too low). Those are in Al, Co, Cu, Mo, MoSi2, Ni2Si, Ni3Al, NiAl, TiAl and W, and we found no firm value for Ru, Rh or Ir. Only the compounds' tracers were outside our limits. Compounds were taken as exactly stoichiometric, though a slight excess of one element can move their energies by more than these misses.", "our_tests": "In r²SCAN, in five or six crystals of high symmetry, cells of over twice the size moved 24 single defects' formation energies by 2% on average (0.13 eV at most), and 10 vacancies' barriers by 2% (0.08 eV). One of those cells' 9 searches for an interstitial missed its lowest form, by 0.2 eV. Denser k-points moved such energies by under 1% on average, and prefactors by up to threefold. A second search, on another potential, repeated 20 of 20 defects' barriers, and VASP's single points differed on 13 by under 1% on average (0.04 eV at most). A search can still miss a lower form or route. ", "about": "Defects are dilute and in equilibrium, which a real film may be far from at 400 °C or less. All methods take their entropies from r²SCAN's classical harmonic vibrations, with any under 1.0 THz raised to that, and with an even thermal expansion to first order. Electrons' and spins' entropies are left out. A compound's formation energies are effective ones: the slope of the Arrhenius plot of a defect's number at 300 °C, at a fixed composition, which is about zero for the defect that holds an excess. An excess of either element is held in solution, though a real crystal may shed it as another phase. Lengths are in Å, volumes in Å³, charges in e and moments in μB. Bader charges are rough, and are left out where the program found their basins unstable.", "search": "Each unlike site's vacancy or antisite was shaken, and an extra atom was tried in the holes and as dumbbells. DFT relaxed the lowest few of each. A compound's vacancy may fall lower by taking in an atom of the other element, which isn't sought here.", "supercell": [[-10.1082, 0.0, 8.5506], [-10.1082, 0.0, -8.5506], [0.0, -10.9038, 8.5506]], "perfect crystal, in r²SCAN": {"Al": {}, "Zr": {}}, "sets of far-apart defects that keep the composition, eV": {"the vacancies of one formula unit": {"r²SCAN": 5.23, "PBEsol": 5.15, "RPBE": 4.76}, "one antisite of each kind": {"r²SCAN": 2.74, "PBEsol": 2.31, "RPBE": 2.42}, "Zr's vacancy and interstitial": {"r²SCAN": 6.96, "PBEsol": 6.4, "RPBE": 6.38}, "Al's vacancy and interstitial": {"r²SCAN": 4.85, "PBEsol": 4.69, "RPBE": 4.51}}, "defects": [{"defect": "Al vacancy", "stoichiometric": {"effective formation energy, eV": {"r²SCAN": 2.17, "PBEsol": 2.18, "RPBE": 1.99}, "log10 of its share of the sites at 400 °C": {"r²SCAN": -15.4, "PBEsol": -15.4, "RPBE": -14.0}}, "0.2 at.% more Al": {"effective formation energy, eV": {"r²SCAN": 2.85, "PBEsol": 2.76, "RPBE": 2.6}, "log10 of its share of the sites at 400 °C": {"r²SCAN": -19.0, "PBEsol": -18.3, "RPBE": -17.1}}, "0.2 at.% more Zr": {"effective formation energy, eV": {"r²SCAN": 1.48, "PBEsol": 1.6, "RPBE": 1.39}, "log10 of its share of the sites at 400 °C": {"r²SCAN": -11.7, "PBEsol": -12.6, "RPBE": -11.0}}, "r²SCAN relaxation volume": -5.2, "in r²SCAN": {"parts": [{"part": "Al vacancy", "neighbours": {"Al": "2 at 2.61, 2 at 3.48", "Zr": "4 at 2.80, 2 at 2.99, 1 at 3.01"}, "neighbours in the perfect cell": {"Al": "2 at 2.64, 2 at 3.37", "Zr": "4 at 2.89, 1 at 2.94, 2 at 3.02"}}]}, "structure": {"elements, in order": "Al47Zr48", "positions": [[-16.847, -6.2029, 5.3633], [-15.1642, -10.1344, 11.755], [-15.182, -0.771, 1.0731], [-13.3667, -4.6847, 7.4818], [-13.4766, -6.2319, 5.3525], [-11.7734, -10.1423, 7.4818], [-11.7855, -0.7787, -3.2031], [-11.7928, -10.1241, 11.7571], [-11.7855, -0.7787, 1.0654], [-1.704, -10.1424, 7.4818], [-11.8, -0.7787, 5.3476], [-10.0414, -4.6742, 3.1816], [-10.1092, -6.232, 1.0605], [-10.1224, -4.6663, 7.4818], [-10.0949, -6.2191, 5.3357], [-10.0414, -4.6742, 11.782], [-10.095, -6.2191, 9.6279], [-8.4386, -10.1228, 7.4818], [-8.4324, -0.7811, -3.2093], [-8.4214, -10.1345, 11.7591], [-8.4324, -0.7812, 1.0716], [-18.5153, -10.1137, 7.4818], [-8.4036, -0.7709, 5.3398], [-6.7389, -4.6755, 3.1821], [-6.7386, -6.2029, 1.0497], [-6.7388, -4.6895, 7.4818], [-6.7389, -6.2321, 5.3409], [-16.847, -4.6755, 3.2309], [-6.7388, -6.2321, 9.6227], [-5.0388, -10.1227, 7.4818], [-5.045, -0.7811, -3.2094], [-5.056, -10.1344, 11.7592], [-5.045, -0.7811, 1.0717], [-15.1786, -10.1138, 7.4818], [-15.182, -0.771, -3.2108], [-3.4361, -4.6742, 3.1816], [-13.4766, -6.2319, 9.6111], [-13.4634, -4.6662, -1.0688], [-3.3825, -6.2191, 5.3357], [-13.5443, -4.6742, 3.2313], [-13.4907, -6.2191, 1.0772], [-11.7928, -10.1241, 3.2065], [-1.6919, -0.7787, 1.0654], [-10.2188, -4.6848, -1.0688], [-10.1092, -6.2319, -3.1981], [-8.4214, -10.1345, 3.2045], [-18.5117, -0.7709, 1.0732], [-6.7386, -1.6707, -1.0688], [-16.8469, -9.1364, 5.3437], [-5.0629, -7.2019, 3.2035], [-15.1772, -3.71, 1.0606], [-3.3984, -1.7704, -1.0688], [-13.4744, -9.1709, 5.3544], [-11.7655, -7.2104, 7.4818], [-11.8126, -3.7102, -3.2594], [-11.7929, -7.1753, 11.7571], [-11.8125, -3.7102, 1.1218], [-11.8204, -7.2104, -1.0688], [-11.7731, -3.7101, 5.2911], [-10.1077, -1.742, 3.2121], [-10.1111, -9.171, 1.0587], [-10.0858, -1.7283, 7.4818], [-10.1085, -9.1565, 5.3365], [-10.1077, -1.742, -5.3498], [-10.1085, -9.1565, 9.6271], [-8.4294, -7.1903, 7.4819], [-8.3951, -3.7386, -3.1183], [-8.4147, -7.202, 11.7601], [-8.395, -3.7387, 0.9806], [-8.4189, -7.1494, -1.0688], [-8.4087, -3.71, 5.3525], [-6.7387, -1.7563, 3.1856], [-16.8469, -9.1364, 9.6199], [-16.8469, -1.7512, -1.0688], [-6.7386, -9.1795, 5.3495], [-16.8469, -1.7563, 3.2274], [-6.7387, -9.1795, 9.6141], [-5.0482, -7.1903, 7.4817], [-15.1908, -3.7386, 5.4323], [-15.1711, -7.2019, 3.2096], [-5.0826, -3.7386, 0.9807], [-15.1668, -7.1496, 7.4817], [-5.069, -3.7101, 5.3524], [-3.3698, -1.742, 3.2121], [-13.4744, -9.171, 9.6092], [-13.4997, -1.7283, -1.0688], [-3.3689, -9.1565, 5.3364], [-13.4779, -1.742, 3.2008], [-3.3689, -9.1565, 9.6271], [-11.7929, -7.1753, 3.2066], [-11.7731, -3.7101, 9.6725], [-10.079, -1.7705, -1.0688], [-10.1111, -9.171, 13.9049], [-8.4146, -7.202, 3.2034], [-8.4087, -3.7101, 9.6111]]}}, {"defect": "Zr vacancy", "stoichiometric": {"effective formation energy, eV": {"r²SCAN": 3.06, "PBEsol": 2.97, "RPBE": 2.76}, "log10 of its share of the sites at 400 °C": {"r²SCAN": -21.9, "PBEsol": -21.2, "RPBE": -19.7}}, "0.2 at.% more Al": {"effective formation energy, eV": {"r²SCAN": 2.38, "PBEsol": 2.39, "RPBE": 2.16}, "log10 of its share of the sites at 400 °C": {"r²SCAN": -18.2, "PBEsol": -18.3, "RPBE": -16.6}}, "0.2 at.% more Zr": {"effective formation energy, eV": {"r²SCAN": 3.74, "PBEsol": 3.55, "RPBE": 3.37}, "log10 of its share of the sites at 400 °C": {"r²SCAN": -25.5, "PBEsol": -24.1, "RPBE": -22.7}}, "r²SCAN relaxation volume": -5.0, "in r²SCAN": {"parts": [{"part": "Zr vacancy", "neighbours": {"Al": "4 at 2.70, 1 at 2.93, 2 at 2.98", "Zr": "6 at 3.39"}, "neighbours in the perfect cell": {"Al": "4 at 2.89, 1 at 2.94, 2 at 3.02", "Zr": "6 at 3.37"}}]}, "structure": {"elements, in order": "Al48Zr47", "positions": [[-6.7384, -4.6711, -1.0688], [-16.8467, -6.2219, 5.349], [-15.1674, -10.1415, 11.7694], [-15.1244, -0.7667, 1.0676], [-13.5159, -4.6625, 7.4817], [-13.4802, -6.2175, 5.3424], [-11.8318, -10.1346, 7.4819], [-11.8605, -0.7833, -3.214], [-11.7931, -10.1343, 11.7572], [-11.8601, -0.7834, 1.0764], [-1.6464, -10.1347, 7.4818], [-11.7256, -0.7835, 5.3367], [-10.1407, -4.6772, 3.2195], [-10.1053, -6.2173, 1.0704], [-10.0939, -4.6991, 7.4818], [-10.11, -6.2518, 5.3489], [-10.1408, -4.6772, 11.7441], [-10.1099, -6.2517, 9.6148], [-8.3309, -10.1207, 7.4817], [-8.2165, -0.8071, -3.1347], [-8.4186, -10.1416, 11.7449], [-8.2165, -0.8072, 0.9972], [-18.547, -10.1248, 7.4817], [-8.4614, -0.7667, 5.3455], [-6.7386, -4.6659, 3.2032], [-6.7384, -6.2219, 1.0641], [-6.7387, -4.6459, 7.4818], [-6.7388, -6.1903, 5.3412], [-16.8468, -4.6658, 3.2098], [-6.7386, -6.1902, 9.6226], [-5.147, -10.1208, 7.4821], [-5.2613, -0.8071, -3.1346], [-5.0593, -10.1417, 11.7448], [-5.2611, -0.8073, 0.9973], [-15.1471, -10.1251, 7.4819], [-15.1245, -0.7668, -3.2052], [-3.3364, -4.6772, 3.2196], [-13.4803, -6.2175, 9.6212], [-13.4916, -4.6989, -1.0688], [-3.3673, -6.2516, 5.3489], [-13.4449, -4.6771, 3.1935], [-13.4757, -6.2516, 1.0642], [-11.793, -10.1343, 3.2065], [-1.6174, -0.7836, 1.0763], [-10.0694, -4.662, -1.0688], [-10.1054, -6.2173, -3.208], [-8.4186, -10.1416, 3.2188], [-18.5702, -0.7667, 1.0674], [-16.8471, -9.1791, 5.342], [-5.0584, -7.1818, 3.2027], [-15.1543, -3.7096, 1.0734], [-3.3448, -1.7092, -1.0689], [-13.4841, -9.1404, 5.3348], [-11.8072, -7.1907, 7.4818], [-11.7807, -3.7128, -3.1844], [-11.7926, -7.2065, 11.7572], [-11.7808, -3.7128, 1.047], [-11.7785, -7.1907, -1.0687], [-11.8047, -3.7129, 5.3661], [-10.0688, -1.7311, 3.1343], [-10.1022, -9.1403, 1.078], [-10.0944, -1.7695, 7.4817], [-10.085, -9.2219, 5.3714], [-10.0689, -1.7311, -5.2717], [-10.085, -9.222, 9.5923], [-8.3987, -7.1849, 7.4819], [-8.4357, -3.7222, -3.2348], [-8.419, -7.1817, 11.7612], [-8.4353, -3.7223, 1.0971], [-8.425, -7.1975, -1.0688], [-8.4313, -3.7095, 5.3396], [-6.739, -1.7377, 3.28], [-16.8471, -9.1792, 9.6216], [-16.8472, -1.7083, -1.0686], [-6.739, -9.0783, 5.2877], [-16.8472, -1.7375, 3.1329], [-6.739, -9.0782, 9.676], [-5.0786, -7.1846, 7.4818], [-15.1498, -3.7223, 5.3158], [-15.1667, -7.1819, 3.2105], [-5.0413, -3.7225, 1.0974], [-15.1603, -7.1978, 7.4818], [-5.046, -3.7097, 5.3396], [-3.4089, -1.7312, 3.1343], [-13.484, -9.1403, 9.6288], [-13.4915, -1.7693, -1.0687], [-3.3928, -9.2217, 5.3714], [-13.5171, -1.7312, 3.2788], [-3.3927, -9.2216, 9.5924], [-11.7926, -7.2064, 3.2064], [-11.8048, -3.713, 9.5974], [-10.1335, -1.7088, -1.0688], [-10.1021, -9.1403, 13.8856], [-8.4189, -7.1818, 3.2024], [-8.4313, -3.7095, 9.624]]}}, {"defect": "Al on Zr's site", "stoichiometric": {"effective formation energy, eV": {"r²SCAN": 1.37, "PBEsol": 1.16, "RPBE": 1.21}, "log10 of its share of the sites at 400 °C": {"r²SCAN": -10.0, "PBEsol": -8.4, "RPBE": -8.8}}, "0.2 at.% more Al": {"effective formation energy, eV": {"r²SCAN": 0.0, "PBEsol": 0.0, "RPBE": 0.0}, "log10 of its share of the sites at 400 °C": {"r²SCAN": -2.7, "PBEsol": -2.7, "RPBE": -2.7}}, "0.2 at.% more Zr": {"effective formation energy, eV": {"r²SCAN": 2.74, "PBEsol": 2.31, "RPBE": 2.42}, "log10 of its share of the sites at 400 °C": {"r²SCAN": -17.3, "PBEsol": -14.2, "RPBE": -14.9}}, "r²SCAN relaxation volume": -6.3, "in r²SCAN": {"parts": [{"part": "Al on Zr's site", "neighbours": {"Al": "1 at 2.68, 4 at 2.89, 2 at 3.26", "Zr": "4 at 3.15, 2 at 3.30"}}]}, "structure": {"elements, in order": "Al49Zr47", "positions": [[-6.7394, -4.7682, -1.0688], [-16.8472, -6.2385, 5.338], [-15.1507, -10.1324, 11.7468], [-15.118, -0.7642, 1.0581], [-13.4817, -4.6588, 7.4818], [-13.4755, -6.215, 5.3438], [-11.825, -10.1461, 7.4817], [-11.8336, -0.7922, -3.2016], [-11.7929, -10.1314, 11.7571], [-11.8336, -0.7921, 1.0638], [-1.6522, -10.1458, 7.4818], [-11.7519, -0.792, 5.3491], [-10.11, -4.6712, 3.2101], [-10.1105, -6.215, 1.0693], [-10.1052, -4.6994, 7.4817], [-10.1039, -6.2525, 5.3431], [-10.1098, -4.6712, 11.7535], [-10.1037, -6.2525, 9.6204], [-8.2601, -10.1119, 7.4817], [-8.2257, -0.7878, -3.1783], [-8.4343, -10.1325, 11.7672], [-8.2257, -0.788, 1.0405], [-18.5456, -10.1202, 7.4818], [-8.4674, -0.7643, 5.3547], [-6.7389, -4.6575, 3.1951], [-6.7391, -6.2386, 1.0751], [-6.7389, -4.6467, 7.4817], [-6.7388, -6.183, 5.3381], [-16.8472, -4.6574, 3.2178], [-6.7389, -6.1829, 9.6254], [-5.2173, -10.1116, 7.4817], [-5.2521, -0.7878, -3.1784], [-5.0429, -10.1324, 11.7673], [-5.2521, -0.7877, 1.0407], [-15.1479, -10.12, 7.4817], [-15.118, -0.7642, -3.1959], [-3.3679, -4.6711, 3.2098], [-13.4754, -6.215, 9.6198], [-13.4806, -4.6993, -1.0688], [-3.3739, -6.2524, 5.3429], [-13.4763, -4.6711, 3.2031], [-13.4821, -6.2525, 1.07], [-11.7927, -10.1314, 3.2065], [-1.6436, -0.792, 1.0638], [-10.1045, -4.6587, -1.0688], [-10.1106, -6.2151, -3.207], [-8.4345, -10.1325, 3.1962], [-18.5755, -0.7643, 1.0581], [-6.7391, -2.0892, -1.0685], [-16.8469, -9.1841, 5.3383], [-5.0588, -7.1871, 3.1997], [-15.1585, -3.7046, 1.0668], [-3.4641, -1.6917, -1.0688], [-13.4711, -9.1413, 5.3472], [-11.7941, -7.198, 7.4817], [-11.7885, -3.7159, -3.1999], [-11.7929, -7.1954, 11.757], [-11.7886, -3.7158, 1.0622], [-11.7918, -7.1978, -1.0688], [-11.7974, -3.7159, 5.3508], [-10.07, -1.7288, 3.1476], [-10.1142, -9.1413, 1.0656], [-10.0876, -1.7749, 7.4817], [-10.0674, -9.2347, 5.3855], [-10.07, -1.7288, -5.2853], [-10.0675, -9.2346, 9.578], [-8.3988, -7.1785, 7.4817], [-8.4134, -3.7076, -3.1899], [-8.4189, -7.1872, 11.7636], [-8.4134, -3.7076, 1.0524], [-8.4334, -7.1954, -1.0689], [-8.4275, -3.7046, 5.346], [-6.7386, -1.7323, 3.3126], [-16.8468, -9.1841, 9.6253], [-16.8468, -1.7039, -1.0689], [-6.7386, -9.062, 5.248], [-16.8467, -1.732, 3.1003], [-6.7386, -9.0618, 9.7153], [-5.0787, -7.1782, 7.4818], [-15.1728, -3.7077, 5.3608], [-15.1671, -7.1871, 3.2131], [-5.0647, -3.7077, 1.0523], [-15.1528, -7.195, 7.4818], [-5.0502, -3.7046, 5.346], [-3.4073, -1.7287, 3.1473], [-13.4711, -9.1413, 9.6161], [-13.4976, -1.7749, -1.0689], [-3.4098, -9.2345, 5.3855], [-13.5154, -1.7287, 3.2655], [-3.4099, -9.2346, 9.578], [-11.793, -7.1955, 3.2065], [-11.7972, -3.7158, 9.6127], [-10.0136, -1.6918, -1.0689], [-10.1142, -9.1413, 13.8978], [-8.4189, -7.1871, 3.2], [-8.4275, -3.7046, 9.6174]]}}, {"defect": "Zr on Al's site", "stoichiometric": {"effective formation energy, eV": {"r²SCAN": 1.37, "PBEsol": 1.16, "RPBE": 1.21}, "log10 of its share of the sites at 400 °C": {"r²SCAN": -10.0, "PBEsol": -8.4, "RPBE": -8.8}}, "0.2 at.% more Al": {"effective formation energy, eV": {"r²SCAN": 2.74, "PBEsol": 2.31, "RPBE": 2.42}, "log10 of its share of the sites at 400 °C": {"r²SCAN": -17.3, "PBEsol": -14.2, "RPBE": -14.9}}, "0.2 at.% more Zr": {"effective formation energy, eV": {"r²SCAN": 0.0, "PBEsol": 0.0, "RPBE": 0.0}, "log10 of its share of the sites at 400 °C": {"r²SCAN": -2.7, "PBEsol": -2.7, "RPBE": -2.7}}, "r²SCAN relaxation volume": 7.9, "in r²SCAN": {"parts": [{"part": "Zr on Al's site", "neighbours": {"Al": "2 at 2.79, 2 at 3.31", "Zr": "5 at 2.93, 2 at 3.16"}}]}, "structure": {"elements, in order": "Al47Zr49", "positions": [[-16.8467, -6.2339, 5.2887], [-15.156, -10.1229, 11.7482], [-15.1566, -0.7737, 1.0626], [-13.5403, -4.696, 7.4818], [-13.4592, -6.2378, 5.333], [-11.7615, -10.1364, 7.4818], [-11.7684, -0.7855, -3.1963], [-11.7927, -10.1468, 11.7571], [-11.7688, -0.7854, 1.0586], [-1.7158, -10.136, 7.4818], [-11.8173, -0.7852, 5.3544], [-10.1553, -4.6884, 3.2288], [-10.126, -6.2374, 1.0797], [-10.0863, -4.6739, 7.4818], [-10.1282, -6.2225, 5.3551], [-10.1548, -4.6884, 11.7348], [-10.1283, -6.2226, 9.6085], [-8.4775, -10.1123, 7.4818], [-8.4423, -0.7493, -3.2291], [-8.4302, -10.1229, 11.766], [-8.4419, -0.7493, 1.0913], [-18.5249, -10.1276, 7.4818], [-8.4294, -0.774, 5.3501], [-6.7388, -4.6844, 3.2349], [-6.739, -6.2339, 1.1242], [-6.7382, -4.6782, 7.4818], [-6.7387, -6.235, 5.3567], [-16.8472, -4.6843, 3.1781], [-6.7388, -6.235, 9.6069], [-5.0005, -10.1125, 7.4818], [-5.0354, -0.7494, -3.2293], [-5.0477, -10.123, 11.7661], [-5.0355, -0.7496, 1.0916], [-15.1692, -10.1268, 7.4817], [-15.1568, -0.7737, -3.2003], [-3.3224, -4.6886, 3.2288], [-13.4588, -6.2378, 9.6306], [-13.4999, -4.6741, -1.0688], [-3.3494, -6.2227, 5.355], [-13.4302, -4.6887, 3.1842], [-13.4575, -6.2227, 1.058], [-11.7928, -10.1467, 3.2064], [-1.7093, -0.7852, 1.0585], [-10.0451, -4.696, -1.0688], [-10.1262, -6.2374, -3.2174], [-8.4301, -10.123, 3.1975], [-18.5375, -0.774, 1.0629], [-6.7386, -1.5819, -1.0691], [-16.8472, -9.1726, 5.3341], [-5.0389, -7.1891, 3.2338], [-15.1618, -3.7142, 1.0701], [-3.4336, -1.7931, -1.0689], [-13.4719, -9.167, 5.3533], [-11.7998, -7.1822, 7.4817], [-11.7727, -3.7204, -3.1748], [-11.7927, -7.217, 11.7572], [-11.7726, -3.7204, 1.037], [-11.7857, -7.1817, -1.0688], [-11.813, -3.7201, 5.3758], [-10.1094, -1.7499, 3.2198], [-10.1136, -9.1668, 1.0595], [-10.1069, -1.739, 7.4818], [-10.1145, -9.1488, 5.327], [-10.1095, -1.75, -5.3577], [-10.1145, -9.1488, 9.6365], [-8.4317, -7.191, 7.4818], [-8.4729, -3.7046, -3.2929], [-8.4385, -7.1891, 11.7297], [-8.4732, -3.7045, 1.1555], [-8.4062, -7.189, -1.069], [-8.4239, -3.7145, 5.3433], [-6.7389, -1.7298, 3.2321], [-16.8471, -9.1726, 9.6295], [-16.8473, -1.7376, -1.0688], [-6.739, -9.1797, 5.3599], [-16.8469, -1.7298, 3.181], [-6.7389, -9.1797, 9.6038], [-5.0458, -7.1914, 7.4819], [-15.1124, -3.7046, 5.2575], [-15.147, -7.1891, 3.1789], [-5.0043, -3.7048, 1.1554], [-15.1793, -7.1879, 7.482], [-5.0536, -3.7142, 5.3429], [-3.3682, -1.7498, 3.2201], [-13.472, -9.1669, 9.6102], [-13.4788, -1.7391, -1.0689], [-3.3632, -9.1488, 5.327], [-13.4765, -1.7497, 3.193], [-3.3633, -9.1488, 9.6365], [-11.7927, -7.2171, 3.2065], [-11.8129, -3.7201, 9.588], [-10.0442, -1.7932, -1.0686], [-10.1136, -9.1667, 13.9042], [-8.4386, -7.1891, 3.234], [-8.4239, -3.7145, 9.6202], [-6.7389, -4.5101, -1.0688]]}}, {"defect": "Al interstitial", "stoichiometric": {"effective formation energy, eV": {"r²SCAN": 2.68, "PBEsol": 2.51, "RPBE": 2.52}, "log10 of its share of the sites at 400 °C": {"r²SCAN": -19.5, "PBEsol": -18.2, "RPBE": -18.3}}, "0.2 at.% more Al": {"effective formation energy, eV": {"r²SCAN": 2.0, "PBEsol": 1.93, "RPBE": 1.91}, "log10 of its share of the sites at 400 °C": {"r²SCAN": -15.9, "PBEsol": -15.4, "RPBE": -15.2}}, "0.2 at.% more Zr": {"effective formation energy, eV": {"r²SCAN": 3.37, "PBEsol": 3.09, "RPBE": 3.12}, "log10 of its share of the sites at 400 °C": {"r²SCAN": -23.2, "PBEsol": -21.1, "RPBE": -21.4}}, "r²SCAN relaxation volume": 19.0, "in r²SCAN": {"parts": [{"part": "Al interstitial", "neighbours": {"Al": "2 at 2.43", "Zr": "4 at 2.57"}}]}, "structure": {"elements, in order": "Al49Zr48", "positions": [[-6.739, -4.5808, -1.0538], [-16.8467, -6.2381, 5.3605], [-15.1467, -10.1005, 11.7288], [-15.21, -0.7805, 1.0687], [-13.4, -4.717, 7.4567], [-13.4995, -6.2272, 5.3436], [-11.7492, -10.142, 7.4844], [-11.7927, -0.7752, -3.2063], [-11.7487, -10.1418, 11.7543], [-11.7212, -0.7607, 1.0687], [-1.7284, -10.142, 7.4843], [-11.7926, -0.7752, 5.3439], [-10.1863, -4.717, 3.2314], [-10.2091, -6.2744, 1.0688], [-10.1196, -4.6795, 7.483], [-10.0873, -6.2271, 5.3446], [-10.1195, -4.6793, 11.7559], [-10.1207, -6.2158, 9.6195], [-8.4739, -10.1199, 7.4373], [-8.6003, -0.7399, -3.2888], [-8.475, -10.1199, 11.8015], [-8.7168, -0.6964, 1.0688], [-18.5468, -10.1004, 7.5101], [-8.601, -0.7397, 5.4266], [-6.7385, -4.5807, 3.1916], [-6.7393, -6.1903, 1.0689], [-6.7392, -4.6784, 7.4835], [-6.7384, -6.2382, 5.3277], [-16.8472, -4.6783, 3.2047], [-6.7396, -6.2577, 9.6194], [-5.0028, -10.1195, 7.4371], [-4.8768, -0.7395, -3.2889], [-5.0025, -10.12, 11.8015], [-4.7594, -0.6966, 1.0687], [-15.1472, -10.1003, 7.5101], [-14.9848, -0.7396, -3.124], [-3.2921, -4.7169, 3.2316], [-13.3765, -6.2741, 9.6195], [-13.4665, -4.6793, -1.0677], [-3.3913, -6.2272, 5.3447], [-13.4665, -4.6793, 3.2052], [-13.465, -6.2155, 1.0687], [-11.8365, -10.142, 3.204], [-1.7566, -0.7607, 1.0689], [-10.186, -4.7168, -1.0938], [-10.087, -6.227, -3.2069], [-8.439, -10.1005, 3.1782], [-18.4841, -0.7805, 1.0688], [-6.7383, -2.1016, 1.0693], [-16.847, -9.2138, 5.3554], [-5.0472, -7.1515, 3.1687], [-15.1559, -3.7206, 1.0687], [-3.3572, -1.8045, -1.1229], [-13.4389, -9.1367, 5.3804], [-11.7655, -7.2155, 7.449], [-11.793, -3.7009, -3.2065], [-11.7654, -7.2155, 11.7899], [-11.8023, -3.7073, 1.0687], [-11.8206, -7.2154, -1.1015], [-11.7931, -3.7009, 5.3441], [-10.1197, -1.8043, 3.26], [-10.1443, -9.1905, 1.0687], [-10.1573, -1.7337, 7.5529], [-10.1466, -9.1368, 5.3082], [-10.1572, -1.7336, -5.415], [-10.1033, -9.1082, 9.6191], [-8.4244, -7.1928, 7.4852], [-8.4438, -3.7115, -3.2221], [-8.4244, -7.1928, 11.7536], [-8.6102, -3.8676, 1.0689], [-8.4305, -7.1514, -1.0317], [-8.4442, -3.7116, 5.3598], [-6.7388, -1.626, 3.5965], [-16.8471, -9.1288, 9.6197], [-16.8469, -1.7151, -1.1339], [-6.7386, -9.2136, 5.332], [-16.8467, -1.7151, 3.2713], [-6.7385, -9.253, 9.6198], [-5.0536, -7.1926, 7.4862], [-15.1419, -3.7113, 5.3282], [-15.1618, -7.1927, 3.202], [-4.8679, -3.8685, 1.0686], [-15.1555, -7.1514, 7.5197], [-5.0337, -3.7112, 5.3603], [-3.3574, -1.8043, 3.2605], [-13.4414, -9.1903, 9.6194], [-13.4288, -1.7336, -0.9977], [-3.3305, -9.1367, 5.3077], [-13.4287, -1.7336, 3.1352], [-3.3738, -9.1079, 9.6194], [-11.8207, -7.2155, 3.2391], [-11.7838, -3.7069, 9.6195], [-10.1195, -1.8041, -1.1226], [-10.1468, -9.1365, 13.9311], [-8.4305, -7.1514, 3.1696], [-8.4304, -3.7203, 9.6194], [-6.7381, -1.6263, -1.458]]}}, {"defect": "Zr on Al's site and Al interstitial, which the Zr interstitial can turn into", "stoichiometric": {"effective formation energy, eV": {"r²SCAN": 3.6, "PBEsol": 3.33, "RPBE": 3.31}, "log10 of its share of the sites at 400 °C": {"r²SCAN": -25.5, "PBEsol": -23.5, "RPBE": -23.4}}, "0.2 at.% more Al": {"effective formation energy, eV": {"r²SCAN": 4.28, "PBEsol": 3.9, "RPBE": 3.92}, "log10 of its share of the sites at 400 °C": {"r²SCAN": -29.2, "PBEsol": -26.3, "RPBE": -26.4}}, "0.2 at.% more Zr": {"effective formation energy, eV": {"r²SCAN": 2.92, "PBEsol": 2.75, "RPBE": 2.71}, "log10 of its share of the sites at 400 °C": {"r²SCAN": -21.9, "PBEsol": -20.6, "RPBE": -20.3}}, "r²SCAN relaxation volume": 27.7, "in r²SCAN": {"parts": [{"part": "Zr on Al's site", "neighbours": {"Al": "1 at 2.81, 1 at 2.83, 1 at 3.06, 2 at 3.33", "Zr": "2 at 2.95, 2 at 2.99, 1 at 3.01, 2 at 3.19"}}, {"part": "Al interstitial", "neighbours": {"Al": "2 at 2.44", "Zr": "1 at 2.58, 2 at 2.59, 1 at 2.61, 1 at 3.06"}}], "the parts' distances from each other, from an antisite's lattice site": [3.26]}, "structure": {"elements, in order": "Al48Zr49", "positions": [[-16.8469, -6.2317, 5.3174], [-15.1157, -10.0887, 11.7136], [-15.1918, -0.7792, 1.0603], [-13.5304, -4.7206, 7.4693], [-13.5031, -6.2343, 5.3392], [-11.733, -10.1389, 7.4779], [-11.7497, -0.7809, -3.1978], [-11.7567, -10.1526, 11.7491], [-11.7076, -0.7672, 1.0505], [-1.7444, -10.1388, 7.4779], [-11.8356, -0.7808, 5.3525], [-10.2611, -4.7194, 3.2602], [-10.2095, -6.273, 1.0864], [-10.0869, -4.6725, 7.4805], [-10.1182, -6.2145, 5.36], [-10.1552, -4.6917, 11.7378], [-10.1349, -6.2115, 9.607], [-8.519, -10.1001, 7.4341], [-8.6723, -0.7019, -3.3289], [-8.4698, -10.1119, 11.8015], [-8.71, -0.6715, 1.1015], [-18.5311, -10.1102, 7.5011], [-8.5513, -0.7489, 5.409], [-6.7387, -4.6314, 3.24], [-6.7388, -6.2184, 1.1323], [-6.7387, -4.6766, 7.4763], [-6.7387, -6.2488, 5.3449], [-16.8469, -4.6849, 3.1689], [-6.7386, -6.255, 9.6011], [-4.9578, -10.0998, 7.4339], [-4.8046, -0.7017, -3.3293], [-5.0078, -10.1121, 11.8015], [-4.7679, -0.6719, 1.1012], [-15.1629, -10.1102, 7.501], [-15.0346, -0.7489, -3.1416], [-3.2168, -4.719, 3.26], [-13.3765, -6.2727, 9.6369], [-13.4987, -4.6725, -1.0702], [-3.3594, -6.2143, 5.3598], [-13.4305, -4.6919, 3.1873], [-13.4507, -6.2117, 1.0564], [-11.8287, -10.1527, 3.1988], [-1.7697, -0.7671, 1.0506], [-10.0553, -4.7208, -1.0814], [-10.0827, -6.2343, -3.2116], [-8.4697, -10.0888, 3.1632], [-18.502, -0.7792, 1.0605], [-6.7394, -2.1, 0.9246], [-6.7379, -1.4774, -1.5761], [-16.847, -9.2103, 5.3395], [-5.0219, -7.1533, 3.2083], [-15.1552, -3.7174, 1.0669], [-3.43, -1.844, -1.104], [-13.4456, -9.1512, 5.3792], [-11.7872, -7.19, 7.4553], [-11.7579, -3.7071, -3.1552], [-11.7581, -7.2351, 11.7895], [-11.7941, -3.7132, 1.025], [-11.7986, -7.1899, -1.0955], [-11.8278, -3.7072, 5.3956], [-10.1396, -1.7924, 3.2796], [-10.1492, -9.1841, 1.0486], [-10.1513, -1.7298, 7.5281], [-10.16, -9.1039, 5.3018], [-10.1699, -1.7546, -5.4418], [-10.1102, -9.0975, 9.626], [-8.4305, -7.1913, 7.4817], [-8.4606, -3.6814, -3.3142], [-8.4303, -7.1918, 11.7225], [-8.627, -3.8523, 1.2029], [-8.3988, -7.1682, -1.0214], [-8.4458, -3.7142, 5.3417], [-6.7388, -1.6409, 3.4985], [-16.8469, -9.1597, 9.6423], [-16.847, -1.7211, -1.1159], [-6.7385, -9.2331, 5.328], [-16.8467, -1.6757, 3.2522], [-6.7386, -9.2501, 9.6028], [-5.0469, -7.1912, 7.4816], [-15.1252, -3.6814, 5.2364], [-15.1554, -7.192, 3.172], [-4.8511, -3.8518, 1.2025], [-15.1871, -7.1681, 7.5293], [-5.0318, -3.7141, 5.3416], [-3.3378, -1.7921, 3.2798], [-13.4364, -9.1839, 9.599], [-13.4343, -1.7298, -1.0226], [-3.317, -9.1037, 5.3014], [-13.4155, -1.7547, 3.1085], [-3.3671, -9.0977, 9.6264], [-11.8277, -7.2353, 3.2391], [-11.7916, -3.7131, 9.5756], [-10.0468, -1.8442, -1.1039], [-10.14, -9.151, 13.9298], [-8.4557, -7.1533, 3.2084], [-8.4303, -3.7173, 9.6175], [-6.7391, -4.4406, -1.0404]]}}, {"defect": "Zr on Al's site and Al interstitial, which the Zr interstitial can turn into", "stoichiometric": {"effective formation energy, eV": {"r²SCAN": 3.82, "PBEsol": 3.46, "RPBE": 3.5}, "log10 of its share of the sites at 400 °C": {"r²SCAN": -26.5, "PBEsol": -23.8, "RPBE": -24.1}}, "0.2 at.% more Al": {"effective formation energy, eV": {"r²SCAN": 4.51, "PBEsol": 4.04, "RPBE": 4.1}, "log10 of its share of the sites at 400 °C": {"r²SCAN": -30.2, "PBEsol": -26.7, "RPBE": -27.2}}, "0.2 at.% more Zr": {"effective formation energy, eV": {"r²SCAN": 3.14, "PBEsol": 2.88, "RPBE": 2.89}, "log10 of its share of the sites at 400 °C": {"r²SCAN": -22.9, "PBEsol": -20.9, "RPBE": -21.0}}, "r²SCAN relaxation volume": 26.2, "in r²SCAN": {"parts": [{"part": "Zr on Al's site", "neighbours": {"Al": "1 at 2.83, 1 at 2.84, 1 at 3.11, 1 at 3.17, 1 at 3.40", "Zr": "1 at 2.92, 1 at 2.93, 1 at 3.02, 1 at 3.05, 1 at 3.07, 2 at 3.17"}}, {"part": "Al interstitial", "neighbours": {"Al": "1 at 2.39, 1 at 2.41", "Zr": "1 at 2.55, 1 at 2.71, 1 at 2.83, 1 at 2.85"}}], "the parts' distances from each other, from an antisite's lattice site": [3.26], "other atoms far off any site, with that distance": [["Zr", 0.8]]}}, {"defect": "Zr interstitial", "stoichiometric": {"effective formation energy, eV": {"r²SCAN": 3.9, "PBEsol": 3.43, "RPBE": 3.61}, "log10 of its share of the sites at 400 °C": {"r²SCAN": -27.5, "PBEsol": -24.0, "RPBE": -25.3}}, "0.2 at.% more Al": {"effective formation energy, eV": {"r²SCAN": 4.58, "PBEsol": 4.01, "RPBE": 4.22}, "log10 of its share of the sites at 400 °C": {"r²SCAN": -31.1, "PBEsol": -26.9, "RPBE": -28.4}}, "0.2 at.% more Zr": {"effective formation energy, eV": {"r²SCAN": 3.22, "PBEsol": 2.86, "RPBE": 3.01}, "log10 of its share of the sites at 400 °C": {"r²SCAN": -23.8, "PBEsol": -21.1, "RPBE": -22.3}}, "r²SCAN relaxation volume": 22.7, "in r²SCAN": {"parts": [{"part": "Zr interstitial", "neighbours": {"Al": "2 at 2.56, 4 at 3.02", "Zr": "2 at 2.72, 1 at 2.76"}}], "other atoms far off any site, with that distance": [["Al", 0.88], ["Al", 0.88]]}}], "doubts": ["Some of these results are doubtful; see the notes after them."], "notes_on_the_results": {"doubts": ["The search found other magnetic states, lower by up to 0.06 eV in r²SCAN. Their energies are used, but their structures weren't relaxed again. r²SCAN tends to overstate metals' magnetism."]}, "run_times": ["r²SCAN relaxation of the crystal, and its stresses in each functional, in our DFT code (4 atoms): 116 s on 16 vCPUs (AMD EPYC).", "r²SCAN relaxation in our DFT code, 11 runs (95 to 97 atoms): 16 to 106 s each on 16 vCPUs (AMD EPYC).", "r²SCAN single point, with a search for lower electronic states, in our DFT code (96 atoms): 245 s on 16 vCPUs (AMD EPYC).", "PBEsol single point, with a search for lower electronic states, in our DFT code (96 atoms): 162 s on 16 vCPUs (AMD EPYC).", "RPBE single point, with a search for lower electronic states, in our DFT code (96 atoms): 131 s on 16 vCPUs (AMD EPYC).", "r²SCAN vibrations in our DFT code, 8 runs (95 to 97 atoms): 10 to 207 s each on one H200.", "search for forms on a learned potential, 6 runs (95 to 97 atoms): 35 to 228 s each on 16 vCPUs (AMD EPYC, Intel Xeon).", "r²SCAN single points on proposed structures in our DFT code, 6 runs (95 to 97 atoms): 26 to 123 s each on 16 vCPUs (AMD EPYC).", "r²SCAN single point, with a search for lower electronic states, in our DFT code, 8 runs (95 to 97 atoms): 16 to 28 s each on one H200.", "PBEsol single point, with a search for lower electronic states, in our DFT code, 8 runs (95 to 97 atoms): 12 to 18 s each on one H200.", "RPBE single point, with a search for lower electronic states, in our DFT code, 8 runs (95 to 97 atoms): 12 to 17 s each on one H200."]}